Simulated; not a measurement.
{"series": "Guests on O's site in Ta2O5 (C2/c)", "what_changes": "the guest", "about": "These values are gathered from the members' own records, and the series may have further members that aren't given here. A pair of members is compared in the methods that have both. The methods disagree on it if two put it in opposite orders, each by more than any stated margin, and it's otherwise too close to tell if one is within that margin. Signs are counted likewise. A percentage is null where the mean size is within the margin. Agreement between methods doesn't show that they're right.", "quantities": [{"quantity": "the donor level, at which it stops being positive, in eV below the conduction-band bottom", "methods_and_checks": ["Each member is one guest atom in a supercell at one k-point, corrected for the cell's size, and usually by a larger cell in r²SCAN, which in narrow gaps has four. With VASP its structures were searched for in PBEsol and relaxed in r²SCAN, with rVV10 where that is named. The hybrids HSE06 and DD-RSH-CAM, in our DFT code, start mainly from those and from each other's, and r²SCAN's levels are set against HSE06's band edges, so the three aren't independent. Spin–orbit coupling is left out. Where an element has several sites, members may be on different ones. A value that isn't settled is left out, and the members' own records have further doubts. On 104 measured levels r²SCAN was 14% of the gap off on average, which passed our mark. It missed on 3d metals on a site and in Ge. On 105 measured levels HSE06 was 13% of the gap off on average, which passed our mark. It missed on 3d metals on a site, on interstitials and in Ge. On 98 measured levels DD-RSH-CAM was 16% of the gap off on average, which passed our mark. It missed on 3d metals on a site, on interstitials, in Ge, on single acceptors, on interstitial hydrogen and on 3d metals. The tests of the method as it's run here weren't blind: the calculation, and our rules for which values count, were refined after results on those cases had been seen, though nothing was fitted to them. In earlier blind tests against measurement, all three passed our mark on hydrogen and missed it on single donors, and r²SCAN passed it on 3d metals and missed it on single acceptors. A level in the gap is never negative, so the tally of signs says nothing here."], "members": [{"member": "H", "note": "It rests on a trapped carrier's orbital in r²SCAN.", "r²SCAN": 0.54, "HSE06": 0.34, "DD-RSH-CAM": 0.66}, {"member": "B", "note": "It is (+3/0) in r²SCAN. It rests on a trapped carrier's orbital in r²SCAN. It isn't settled in HSE06 and DD-RSH-CAM.", "r²SCAN": 0.74}, {"member": "F", "note": "It rests on a trapped carrier's orbital in r²SCAN.", "r²SCAN": 0.48, "HSE06": 0.23, "DD-RSH-CAM": 0.53}, {"member": "P", "note": "It is (+3/−1) in each method.", "r²SCAN": 1.12, "HSE06": 0.96, "DD-RSH-CAM": 1.14}, {"member": "S", "note": "It is (+6/0) in r²SCAN and HSE06. It isn't settled in DD-RSH-CAM.", "r²SCAN": 2.66, "HSE06": 2.55}, {"member": "Cl", "note": "It rests on a trapped carrier's orbital in r²SCAN.", "r²SCAN": 0.41, "HSE06": 0.22, "DD-RSH-CAM": 0.53}, {"member": "As", "note": "It is (+3/−1) in each method.", "r²SCAN": 1.16, "HSE06": 1.0, "DD-RSH-CAM": 1.2}, {"member": "Se", "note": "It is (+2/0) in r²SCAN and HSE06. It is (+4/0) in DD-RSH-CAM.", "r²SCAN": 2.07, "HSE06": 1.95, "DD-RSH-CAM": 2.2}, {"member": "Br", "note": "It isn't settled in r²SCAN.", "HSE06": 0.21, "DD-RSH-CAM": 0.51}], "agreement": {"margin": 0.05, "all methods": {"on_each_member's_sign": {"agree": 8, "disagree": 0}, "on_each_pair's_order": {"agree": 23, "disagree": 0, "too_close_to_tell": 4}}, "HSE06 against r²SCAN": {"on_each_member's_sign": {"agree": 7, "disagree": 0}, "on_each_pair's_order": {"agree": 19, "disagree": 0, "too_close_to_tell": 2}, "mean_difference": -0.17, "mean_absolute_difference_as_percent_of_the_mean_size": 14.1, "mean_absolute_difference_in_changes_between_members_as_percent_of_their_mean_size": 5.8}, "DD-RSH-CAM against r²SCAN": {"on_each_member's_sign": {"agree": 6, "disagree": 0}, "on_each_pair's_order": {"agree": 13, "disagree": 0, "too_close_to_tell": 2}, "mean_difference": 0.08, "mean_absolute_difference_as_percent_of_the_mean_size": 8.3, "mean_absolute_difference_in_changes_between_members_as_percent_of_their_mean_size": 7.9}}}, {"quantity": "the acceptor level, at which it turns negative, in eV above the valence-band top", "methods_and_checks": ["Each member is one guest atom in a supercell at one k-point, corrected for the cell's size, and usually by a larger cell in r²SCAN, which in narrow gaps has four. With VASP its structures were searched for in PBEsol and relaxed in r²SCAN, with rVV10 where that is named. The hybrids HSE06 and DD-RSH-CAM, in our DFT code, start mainly from those and from each other's, and r²SCAN's levels are set against HSE06's band edges, so the three aren't independent. Spin–orbit coupling is left out. Where an element has several sites, members may be on different ones. A value that isn't settled is left out, and the members' own records have further doubts. On 104 measured levels r²SCAN was 14% of the gap off on average, which passed our mark. It missed on 3d metals on a site and in Ge. On 105 measured levels HSE06 was 13% of the gap off on average, which passed our mark. It missed on 3d metals on a site, on interstitials and in Ge. On 98 measured levels DD-RSH-CAM was 16% of the gap off on average, which passed our mark. It missed on 3d metals on a site, on interstitials, in Ge, on single acceptors, on interstitial hydrogen and on 3d metals. The tests of the method as it's run here weren't blind: the calculation, and our rules for which values count, were refined after results on those cases had been seen, though nothing was fitted to them. In earlier blind tests against measurement, all three passed our mark on hydrogen and missed it on single donors, and r²SCAN passed it on 3d metals and missed it on single acceptors. A level in the gap is never negative, so the tally of signs says nothing here."], "members": [{"member": "H", "note": "None is counted, though there may be one, in each method."}, {"member": "B", "note": "It rests on a trapped carrier's orbital in r²SCAN. It isn't settled in HSE06 and DD-RSH-CAM.", "r²SCAN": 4.09}, {"member": "F", "note": "None is counted, though there may be one, in each method."}, {"member": "P", "note": "It is (+3/−1) in each method.", "r²SCAN": 3.62, "HSE06": 3.79, "DD-RSH-CAM": 4.5}, {"member": "S", "note": "None is counted, though there may be one, in r²SCAN. It isn't settled in DD-RSH-CAM.", "HSE06": 4.59}, {"member": "Cl", "note": "None is counted, though there may be one, in each method."}, {"member": "As", "note": "It is (+3/−1) in each method.", "r²SCAN": 3.58, "HSE06": 3.75, "DD-RSH-CAM": 4.44}, {"member": "Se", "note": "None is counted, though there may be one, in each method."}, {"member": "Br", "note": "None is counted, though there may be one, in each method."}], "agreement": {"margin": 0.05, "all methods": {"on_each_member's_sign": {"agree": 2, "disagree": 0}, "on_each_pair's_order": {"agree": 0, "disagree": 0, "too_close_to_tell": 1}}, "HSE06 against r²SCAN": {"on_each_member's_sign": {"agree": 2, "disagree": 0}, "on_each_pair's_order": {"agree": 0, "disagree": 0, "too_close_to_tell": 1}, "mean_difference": 0.17, "mean_absolute_difference_as_percent_of_the_mean_size": 4.7, "mean_absolute_difference_in_changes_between_members_as_percent_of_their_mean_size": null}, "DD-RSH-CAM against r²SCAN": {"on_each_member's_sign": {"agree": 2, "disagree": 0}, "on_each_pair's_order": {"agree": 0, "disagree": 0, "too_close_to_tell": 1}, "mean_difference": 0.87, "mean_absolute_difference_as_percent_of_the_mean_size": 24.2, "mean_absolute_difference_in_changes_between_members_as_percent_of_their_mean_size": null}}}, {"quantity": "formation energy from the elements at 0 K, with the Fermi level in mid-gap, in eV", "methods_and_checks": ["The guest comes from its element at 0 K, and any atom that it replaces returns to its own, so no compound limits their chemical potentials. The Fermi level is in the middle of HSE06's gap, and each method has its own lowest charge there. The elements have r²SCAN's structures and magnetic orders in each method, but for weak moments and moves worth under 0.05 eV, and any change that r²SCAN found in a larger supercell is added in each. Unless it's noted otherwise, the r²SCAN and rev-vdW-DF2 values are VASP's, shifted by our DFT code's difference from it on single points in r²SCAN. The HSE06 value comes from the same code and supercells as its levels, with no dispersion forces. The rev-vdW-DF2 value comes from single points in VASP on r²SCAN's structures and spins, at each charge within 0.5 eV of the lowest in r²SCAN. HSE06's and rev-vdW-DF2's formation energies haven't been checked against measurements."], "members": [{"member": "H", "r²SCAN": 3.33, "HSE06": 3.07, "rev-vdW-DF2": 3.35}, {"member": "B", "note": "The shift of VASP's values is 0.22 eV downwards.", "r²SCAN": 0.51, "HSE06": -0.08, "rev-vdW-DF2": 0.74}, {"member": "C", "note": "The shift of VASP's values is 0.50 eV downwards.", "r²SCAN": 4.66, "rev-vdW-DF2": 4.86}, {"member": "F", "r²SCAN": -1.52, "HSE06": -1.59, "rev-vdW-DF2": -1.31}, {"member": "Si", "note": "The shift of VASP's values is 0.29 eV downwards. At a charge of +1 the larger supercell gave no usable energy for its lowest state.", "r²SCAN": -0.52, "HSE06": -1.13, "rev-vdW-DF2": -0.07}, {"member": "P", "note": "The shift of VASP's values is 0.25 eV downwards.", "r²SCAN": 1.5, "HSE06": 0.73, "rev-vdW-DF2": 2.06}, {"member": "S", "r²SCAN": 4.13, "HSE06": 4.05, "rev-vdW-DF2": 4.05}, {"member": "Cl", "r²SCAN": 1.99, "HSE06": 1.97, "rev-vdW-DF2": 1.97}, {"member": "As", "note": "The shift of VASP's values is 0.30 eV downwards.", "r²SCAN": 3.34, "HSE06": 2.73, "rev-vdW-DF2": 3.48}, {"member": "Se", "note": "The shift of VASP's values is 0.24 eV downwards.", "r²SCAN": 4.88, "HSE06": 4.31, "rev-vdW-DF2": 4.88}, {"member": "Br", "r²SCAN": 3.37, "HSE06": 3.2, "rev-vdW-DF2": 3.42}], "agreement": {"margin": 0.1, "all methods": {"on_each_member's_sign": {"agree": 9, "disagree": 0, "too_close_to_tell": 2}, "on_each_pair's_order": {"agree": 50, "disagree": 1, "too_close_to_tell": 4}}, "rev-vdW-DF2 against r²SCAN": {"on_each_member's_sign": {"agree": 10, "disagree": 0, "too_close_to_tell": 1}, "on_each_pair's_order": {"agree": 50, "disagree": 0, "too_close_to_tell": 5}, "mean_difference": 0.16, "mean_absolute_difference_as_percent_of_the_mean_size": 6.6, "mean_absolute_difference_in_changes_between_members_as_percent_of_their_mean_size": 9.2}, "HSE06 against r²SCAN": {"on_each_member's_sign": {"agree": 9, "disagree": 0, "too_close_to_tell": 1}, "on_each_pair's_order": {"agree": 42, "disagree": 0, "too_close_to_tell": 3}, "mean_difference": -0.375, "mean_absolute_difference_as_percent_of_the_mean_size": 14.9, "mean_absolute_difference_in_changes_between_members_as_percent_of_their_mean_size": 13.3}}}, {"quantity": "its charge with the Fermi level in mid-gap", "methods_and_checks": ["Each member is one guest atom in a supercell at one k-point, corrected for the cell's size, and usually by a larger cell in r²SCAN, which in narrow gaps has four. With VASP its structures were searched for in PBEsol and relaxed in r²SCAN, with rVV10 where that is named. The hybrids HSE06 and DD-RSH-CAM, in our DFT code, start mainly from those and from each other's, and r²SCAN's levels are set against HSE06's band edges, so the three aren't independent. Spin–orbit coupling is left out. Where an element has several sites, members may be on different ones. A value that isn't settled is left out, and the members' own records have further doubts. On 104 measured levels r²SCAN was 14% of the gap off on average, which passed our mark. It missed on 3d metals on a site and in Ge. On 105 measured levels HSE06 was 13% of the gap off on average, which passed our mark. It missed on 3d metals on a site, on interstitials and in Ge. On 98 measured levels DD-RSH-CAM was 16% of the gap off on average, which passed our mark. It missed on 3d metals on a site, on interstitials, in Ge, on single acceptors, on interstitial hydrogen and on 3d metals. The tests of the method as it's run here weren't blind: the calculation, and our rules for which values count, were refined after results on those cases had been seen, though nothing was fitted to them. In earlier blind tests against measurement, all three passed our mark on hydrogen and missed it on single donors, and r²SCAN passed it on 3d metals and missed it on single acceptors. In the tallies, a charge of 0 or two equal charges count as too close to tell."], "members": [{"member": "H", "r²SCAN": 1.0, "HSE06": 1.0, "DD-RSH-CAM": 1.0}, {"member": "B", "r²SCAN": 5.0, "HSE06": 5.0, "DD-RSH-CAM": 5.0}, {"member": "C", "r²SCAN": 6.0, "DD-RSH-CAM": 6.0}, {"member": "F", "r²SCAN": 1.0, "HSE06": 1.0, "DD-RSH-CAM": 1.0}, {"member": "Si", "note": "At a charge of +1 the larger supercell gave no usable energy for its lowest state.", "r²SCAN": 6.0, "HSE06": 6.0, "DD-RSH-CAM": 6.0}, {"member": "P", "r²SCAN": 7.0, "HSE06": 7.0, "DD-RSH-CAM": 7.0}, {"member": "S", "r²SCAN": 0.0, "HSE06": 0.0}, {"member": "Cl", "r²SCAN": 1.0, "HSE06": 1.0, "DD-RSH-CAM": 1.0}, {"member": "As", "r²SCAN": 5.0, "HSE06": 5.0, "DD-RSH-CAM": 5.0}, {"member": "Se", "r²SCAN": 4.0, "HSE06": 4.0, "DD-RSH-CAM": 4.0}, {"member": "Br", "r²SCAN": 1.0, "HSE06": 1.0, "DD-RSH-CAM": 1.0}], "agreement": {"all methods": {"on_each_member's_sign": {"agree": 10, "disagree": 0, "too_close_to_tell": 1}, "on_each_pair's_order": {"agree": 46, "disagree": 0, "too_close_to_tell": 8}}, "HSE06 against r²SCAN": {"on_each_member's_sign": {"agree": 9, "disagree": 0, "too_close_to_tell": 1}, "on_each_pair's_order": {"agree": 38, "disagree": 0, "too_close_to_tell": 7}, "mean_difference": 0.0, "mean_absolute_difference_as_percent_of_the_mean_size": 0.0, "mean_absolute_difference_in_changes_between_members_as_percent_of_their_mean_size": 0.0}, "DD-RSH-CAM against r²SCAN": {"on_each_member's_sign": {"agree": 10, "disagree": 0}, "on_each_pair's_order": {"agree": 37, "disagree": 0, "too_close_to_tell": 8}, "mean_difference": 0.0, "mean_absolute_difference_as_percent_of_the_mean_size": 0.0, "mean_absolute_difference_in_changes_between_members_as_percent_of_their_mean_size": 0.0}}}, {"quantity": "the distance from the guest to its nearest atom at that charge, in Å", "methods_and_checks": ["It is VASP's, in the first supercell, after a search in PBEsol, and wasn't checked against measurement. Each functional relaxes from the last one's structure, and stops once it's predicted to gain under 8 meV more (16 in r²SCAN, after its first step), so distances may be a few hundredths of an Å off its own minimum, or still the last one's."], "members": [{"member": "H", "r²SCAN": 1.95}, {"member": "B"}, {"member": "C"}, {"member": "F", "r²SCAN": 2.01}, {"member": "Si", "note": "At a charge of +1 the larger supercell gave no usable energy for its lowest state."}, {"member": "P"}, {"member": "S", "r²SCAN": 2.32}, {"member": "Cl", "r²SCAN": 2.42}, {"member": "As"}, {"member": "Se"}, {"member": "Br", "r²SCAN": 2.51}]}]}